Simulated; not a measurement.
{"formula": "Ti6NiIn2", "space_group": "P-62m", "property": "magnetic ground state among collinear orders", "method": {"name": "r²SCAN", "program": "dft", "known_error": "On metals with no moment on V to Ni or in an f shell in our tests, it told rightly whether a magnet has a net moment or is an antiferromagnet in 4 of 7, gave moments to 7 of 18 that have no magnetic order, and made weak magnets' moments several times too large. Its competing phases and elements may have used any of our builds. Put on one zero, their energies agreed within 0.13 meV per atom in nine of ten, but about one magnetic run in fifty ended in another state."}, "notes": ["The moments are spins alone, and a site's is that within a sphere whose radius is about 0.4 of its atom's shortest bond.", "A label such as Ti1 counts that element's sites, in the structure's order.", "r²SCAN can give a metal moments that are too large, or that the real one lacks, and can choose the wrong order."], "caution": "Some of these results are doubtful; see the notes after them.", "structure": {"cell": {"a": 7.612, "c": 3.182}, "sites": [["Ti", "3f", 0.3772, 0, 0], ["Ti", "3g", 0.7559, 0, 0.5], ["Ni", "1a", 0, 0, 0], ["In", "2d", "1/3", "2/3", 0.5]], "relaxed_in": "r²SCAN", "starting_structure": "a guess, made by putting other elements into a known structure and scaling its cell"}, "values": {"magnetic_order": "antiferromagnetic", "kind_of_order_is_decided_in_this_method": true, "net_moment_μB_per_formula_unit": 0.0, "site_moments_μB": {"Ti1": [1.15, -1.15, 0.87, -0.87]}, "list_of_orders": [{"order": "the ground state's order (spins opposed in all of the Ti1–Ti1 pairs at 3.18 Å)", "energy_meV_per_magnetic_atom": -67}, {"order": "spins opposed in all of the Ti2–Ti2 pairs at 3.18 Å (0.4 μB on only half of the Ti)", "energy_meV_per_magnetic_atom": -8.0}, {"order": "no moments", "energy_meV_per_magnetic_atom": 0}]}, "ground_state": {"method": "r²SCAN", "program": "dft", "energy_above_hull_meV_per_atom": 37}, "notes_on_the_results": {"notes": ["By their coarse meshes of k-points, the list's energies can be several meV off.", "Spins are opposed in all of the Ti1–Ti1 pairs at 3.18 Å and in 2/3 at 4.14 Å.", "This is the lowest state found from 11 collinear starts. The list's distances and energies, per magnetic atom, are from rougher runs with fewer k-points, on the structure relaxed from parallel spins. With the two compared states relaxed and with the full k-points, this state lies 72 meV per magnetic atom below the state without moments. The atoms that count as magnetic here are half of the Ti.", "In its magnetic order, a distortion shifts atoms by up to 0.01 Å, which is averaged out in the structure that is given."]}}